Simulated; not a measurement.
{"film": "amorphous In–Hf oxide (In:Hf = 5:1)", "defect": "an oxygen vacancy", "series": "Oxygen vacancies in amorphous In–Hf oxide (In:Hf = 5:1), from site to site", "method": "Plane-wave PAW DFT in our DFT code, at the one k-point (¼, ¼, ¼) and at the film's own fixed lattice. r²SCAN found the structures, with the middle of a smooth cutoff at 330 eV in the searches and then at 540 eV. HSE06, DD-PBE0 and HISS are single points at those structures, at 510 eV. DD-PBE0 has 1/ε∞ = 0.243 of exact exchange, by the film's calculated ε∞, and HISS is a double range-separated hybrid. An even number of electrons was relaxed without spin, and then tested for a lower magnetic state in r²SCAN, but in the hybrids only at saddles with a narrow gap. \"HSE06, relaxed\" is no single point, but has each structure converged again in HSE06. At each charge DFT relaxed starting structures about the site, and for a full shell that stayed there a learned potential proposed more. The lowest form at the site was taken, which needn't be the lowest in the cell. Where hops were searched, it then settled, step by step, into any lower minimum that it reaches with its electrons kept, either over less than 0.2 eV or, if that minimum is no hop away, by a way no higher than its lowest hop. Values are for the settled form unless they say otherwise. A vacancy lies at that O site of the perfect film which is left over when all O are matched to those by the least movement, so it can move while trapped electrons stay on some of the same metals. An ionised one often settles at another site, and its main level then includes that move. Annealing, which wasn't done, would let an ionised one find lower sites and the glass close up further about it, and so raise its levels. Where no other start held two electrons, some moved metals or an O by 1 to 3 Å to make room for them, and how fast such a form arises is unknown. A hop moves an O or H by over 1.5 Å to another site, or changes what an H is bonded to. It keeps any trapped electrons at every minimum and saddle on its way, and in r²SCAN has a barrier back of at least 0.15 eV. Its barrier is r²SCAN's highest saddle over the start, with no zero-point energy or correction for images. Where it has several, those within 0.1 eV of that one were tested too, and some lower ones, as where its prefactor is large. Its rate adds the waiting time over any of them that lengthens the wait by a quarter or more in some method. An untested one may still be the slowest. A rate is along that one way, and counts no time in any minimum but the start. A hop's end may fall further. A single hop may be undone, so these aren't the activation energies of diffusion. Climbing-image nudged elastic bands (NEBs) ran towards the likeliest neighbouring minima. A saddle was sought at each hump, and any that converged was relaxed down both sides, until saddles, or NEBs with no hump, joined the two ends, or a few rounds had run. The lowest hops found are given, with each sort of end in turn. Rates are from harmonic transition-state theory with quantum modes and no thermal expansion, times Skodje and Truhlar's tunnelling factor for a parabolic barrier. A prefactor is one saddle's rate divided by exp(−barrier/kT), so it includes the zero-point energy, which the barrier leaves out. Every method's rate has r²SCAN's prefactor, in which any other mode within 15 cm⁻¹ of zero counts as 15. The modes are the whole cell's, at the lower cutoff. Structures and charges are r²SCAN's. A metal counts as bonded to O and to H within 2.65 and 2.45 Å for In and 2.75 and 2.45 Å for Hf. A bond to O is broken or made if it passes that by 0.15 Å on both sides. Coordinates are in Å from the O, the vacant site, the H or the middle of two H.", "film's_making": "The film is modelled by 6 cubic and periodic cells of 155 atoms, with no surface and no hydrogen of their own. They're fully oxidised (In at +3, Hf at +4), so no cation dopes them, and they have no carriers. A learned potential cooled each from a melt, at 30 K/ps from 1,900 to 700 K, at no pressure. Its cations began mixed at random, and cells so small can't show whether they would separate. 5 more of this film's cells were dropped for beginning to crystallise. r²SCAN relaxed the cells to zero pressure, though a cube keeps a shear stress, mostly of 1 to 2 GPa, and aged them: it put a vacancy (neutral, and +2) or a proton at each O, or a hydride beside each metal atom, relaxed, undid that and relaxed again, and kept forms that were over 0.04 eV lower with no O–O or metal–metal bond. A wider search can still find lower ones. A sputtered or ALD film isn't made so, and its structure may differ.", "known_errors": "A random sample of defects was repeated, across some tens of amorphous oxides of In or Sn with various other cations. At the same structures, 55 r²SCAN barriers differed in VASP by 0.04 eV (root mean square; 5% of their mean). Against the RPA at the same structures, 227 barriers differed by 14% of their mean in r²SCAN, 8% in HSE06, 7% in DD-PBE0 and 18% in HISS (root mean squares). On average r²SCAN's were 7% lower, and HISS's 7% higher. The following tests are of the same methods in amorphous In–Ga–Zn oxides, and not in this film. At 34 sites r²SCAN's search was repeated with twice the effort and another seed. Of their 50 lowest barriers, 37 stayed within 0.05 eV. The rest moved by a median of 24%, and three several-fold, mostly as the defect began in another form. At the full cutoff and with opposite finite differences, 12 hops' r²SCAN prefactors moved by 0.08 of a decade (root mean square; 20%), but the harmonic approximation itself wasn't tested. Converged again in cells eight times as large, in r²SCAN at the lower cutoff, 61 barriers moved by 0.10 eV (root mean square; 12% of their mean), and most where the defect rearranges the film widely. Nine more had saddles whose filled level lay over r²SCAN's conduction edge or within 0.3 eV of it, and at least four of those ionised. Even with their electrons kept at the defect, the nine fell by 25% on average (17% in HSE06 at those structures), and two by over 75%. ", "lab_check": "Nothing that this method gives for defects in this film has been checked against measurements. Against six measured amorphous oxides with Sn or Mg, HSE06's gaps were on average 31% too narrow, and HISS's and DD-PBE0's 12 and 15% off (root mean squares). What follows is of the same method in oxides of In, Ga and Zn alone. We found no measured barrier or rate that is known to be this defect's, so these values are unchecked. Models of films' anneals and transistors' drift that were built on like calculations have missed their tests against measurements.", "cell": {"atoms": "In50 Hf10 O95", "side_Å": 12.62, "film's_density_g/cm³": 7.47}, "site": "cell 3, site 96 (In3), an O that was chosen at random, apart from its cell's others", "charges": [{"charge": "+2", "start": {"vacant_O_site_in_the_perfect_film": {"its_metals_(and_how_many_O_each_has)": "In at 2.08 Å (6 O), In at 2.08 Å (5 O), In at 2.10 Å (5 O)", "Bader_charge_e": -1.27, "electron's_potential_energy_over_the_mean_at_O_eV": 0.14}}, "search": "13 relaxations at neighbouring places, 16 NEBs and 21 saddles", "hops": [{"hop": "the vacancy moves", "saddles_on_the_way": 2, "at_the_highest": "a rearrangement on the way", "film's_change": {"furthest_move": "O by 2.63 Å", "move_over_0.5_Å": "3 O and 3 In", "bonds_broken": "7 In–O", "bonds_made": "3 In–O"}, "saddle": {"its_unstable_mode_moves_most": "O", "moving_O's_metals": "In at 1.99 Å (5 O), Hf at 2.02 Å (6 O)", "atoms_within_3.5_Å_of_the_moving_O_xyz": "O 0.00 0.00 0.00; In 1.04 -1.41 -0.95; Hf -0.28 2.00 -0.04; O -1.28 1.33 1.64; In -0.62 -0.38 2.65; O -0.72 -1.66 -2.17; In -2.36 -0.29 -1.61; O 2.82 -0.65 0.15; O -1.99 1.79 -1.19; O 1.80 2.48 0.06; O 0.16 -3.32 -0.28; O -2.02 -1.74 2.08", "imaginary_wavenumber_cm⁻¹": 102}, "end": {"metals_about_the_emptied_site": "In3Hf"}, "end_over_the_start_eV": {"r²SCAN": 0.18, "HSE06": -0.09, "DD-PBE0": -0.07, "HISS": -0.3, "HSE06, relaxed": -0.12}, "barrier_eV": {"r²SCAN": 0.35, "HSE06": 0.13, "DD-PBE0": 0.15, "HISS": -0.01, "HSE06, relaxed": 0.11}, "barrier's_range_across_methods": {"eV": 0.36, "percent_of_their_mean": 243}, "zero-point_change_eV": 0.06, "other_saddles_that_slow_it": [{"over_r²SCAN's_highest_eV": {"r²SCAN": -0.18, "HSE06": -0.09, "DD-PBE0": -0.1, "HISS": -0.05}, "imaginary_wavenumber_cm⁻¹": 35, "zero-point_change_eV": 0.03, "prefactor_THz": {"100 °C": 0.54, "250 °C": 0.61, "400 °C": 0.64}}], "rates": {"100 °C": {"prefactor_THz": 0.51, "log10_of_the_rate_per_second": {"r²SCAN": 7.0, "HSE06": 9.9, "DD-PBE0": 9.7, "HSE06, relaxed": 10.2}, "range_in_decades": 3.2}, "250 °C": {"prefactor_THz": 0.69, "log10_of_the_rate_per_second": {"r²SCAN": 8.5, "HSE06": 10.5, "DD-PBE0": 10.3, "HSE06, relaxed": 10.7}, "range_in_decades": 2.3}, "400 °C": {"prefactor_THz": 0.79, "log10_of_the_rate_per_second": {"r²SCAN": 9.3, "HSE06": 10.8, "DD-PBE0": 10.7}, "range_in_decades": 1.6}}, "notes": ["No rate is given where the highest saddle counted, with its zero-point energy, is under 2kT, or where it would pass kT/h, as the theory then fails.", "Its rates count the other saddle given too, while the barrier and the prefactor beside them are those of r²SCAN's highest alone. A height over it is from single points at both saddles, as the search left them, with spin tested only at a narrow gap. Relaxed HSE06 takes HSE06's."]}, {"hop": "the vacancy moves", "saddles_on_the_way": 2, "at_the_highest": "a rearrangement on the way", "film's_change": {"furthest_move": "O by 1.57 Å", "move_over_0.5_Å": "7 O and 2 In", "bonds_broken": "11 In–O and 1 Hf–O", "bonds_made": "6 In–O and 1 Hf–O"}, "saddle": {"its_unstable_mode_moves_most": "In", "moving_O's_metals": "Hf at 2.06 Å (6 O), In at 2.07 Å (5 O), In at 2.63 Å (6 O)", "atoms_within_3.5_Å_of_the_moving_O_xyz": "O 0.00 0.00 0.00; Hf -0.52 -1.53 -1.27; In 1.29 1.59 -0.35; In -1.44 -1.09 1.91; O -2.18 -1.68 0.08; In -1.88 2.13 0.19; O -0.03 2.61 1.15; O -1.96 0.99 1.98; O -1.79 -0.50 -2.41; O 1.44 -2.52 -0.90; O 0.81 -1.08 -2.78; O 2.79 0.49 -1.67; O 0.11 -2.60 2.02", "imaginary_wavenumber_cm⁻¹": 92}, "end": {"metals_about_the_emptied_site": "In3Hf"}, "end_over_the_start_eV": {"r²SCAN": -0.1, "HSE06": -0.15, "DD-PBE0": -0.15, "HISS": -0.22, "HSE06, relaxed": -0.14}, "barrier_eV": {"r²SCAN": 0.42, "HSE06": 0.45, "DD-PBE0": 0.45, "HISS": 0.5, "HSE06, relaxed": 0.45}, "barrier's_range_across_methods": {"eV": 0.08, "percent_of_their_mean": 17}, "zero-point_change_eV": -0.02, "rates": {"100 °C": {"prefactor_THz": 25.0, "log10_of_the_rate_per_second": {"r²SCAN": 7.7, "HSE06": 7.4, "DD-PBE0": 7.4, "HISS": 6.7, "HSE06, relaxed": 7.3}, "range_in_decades": 1.1}, "250 °C": {"prefactor_THz": 24.0, "log10_of_the_rate_per_second": {"r²SCAN": 9.3, "HSE06": 9.1, "DD-PBE0": 9.1, "HISS": 8.6, "HSE06, relaxed": 9.0}, "range_in_decades": 0.8}, "400 °C": {"prefactor_THz": 23.0, "log10_of_the_rate_per_second": {"r²SCAN": 10.2, "HSE06": 10.0, "DD-PBE0": 10.0, "HISS": 9.6, "HSE06, relaxed": 10.0}, "range_in_decades": 0.6}}}, {"hop": "the vacancy moves", "saddles_on_the_way": 2, "at_the_highest": "a rearrangement on the way", "film's_change": {"furthest_move": "O by 2.38 Å", "move_over_0.5_Å": "7 O and 2 In", "bonds_broken": "9 In–O and 1 Hf–O", "bonds_made": "6 In–O and 2 Hf–O"}, "saddle": {"its_unstable_mode_moves_most": "O", "moving_O's_metals": "In at 2.06 Å (5 O), In at 2.12 Å (6 O)", "atoms_within_3.5_Å_of_the_moving_O_xyz": "O 0.00 0.00 0.00; In 1.87 0.50 -0.70; In -2.01 0.48 -0.49; O 0.79 2.28 -1.14; Hf 0.14 2.77 0.83; O -2.16 -1.61 -1.27; O 0.17 -2.93 1.05; O -1.65 2.66 -0.14; O -0.31 1.83 2.53; O -1.58 1.16 -2.49; Hf -0.87 -3.04 -0.54; In -0.23 -0.04 -3.33; O 3.26 0.31 1.04", "imaginary_wavenumber_cm⁻¹": 144}, "end": {"metals_about_the_emptied_site": "In3Hf"}, "end_over_the_start_eV": {"r²SCAN": 0.91, "HSE06": 0.83, "DD-PBE0": 0.84, "HISS": 0.79, "HSE06, relaxed": 0.81}, "barrier_eV": {"r²SCAN": 1.16, "HSE06": 1.17, "DD-PBE0": 1.17, "HISS": 1.19, "HSE06, relaxed": 1.15}, "barrier's_range_across_methods": {"eV": 0.03, "percent_of_their_mean": 3}, "zero-point_change_eV": -0.02, "rates": {"100 °C": {"prefactor_THz": 68.0, "log10_of_the_rate_per_second": {"r²SCAN": -1.8, "HSE06": -1.9, "DD-PBE0": -1.9, "HISS": -2.2, "HSE06, relaxed": -1.8}, "range_in_decades": 0.5}, "250 °C": {"prefactor_THz": 71.0, "log10_of_the_rate_per_second": {"r²SCAN": 2.7, "HSE06": 2.6, "DD-PBE0": 2.6, "HISS": 2.4, "HSE06, relaxed": 2.7}, "range_in_decades": 0.3}, "400 °C": {"prefactor_THz": 72.0, "log10_of_the_rate_per_second": {"r²SCAN": 5.2, "HSE06": 5.1, "DD-PBE0": 5.1, "HISS": 5.0, "HSE06, relaxed": 5.2}, "range_in_decades": 0.3}}}]}, {"charge": "0", "start": {"vacant_O_site_in_the_perfect_film": {"its_metals_(and_how_many_O_each_has)": "In at 2.08 Å (6 O), In at 2.08 Å (5 O), In at 2.10 Å (5 O)", "Bader_charge_e": -1.27, "electron's_potential_energy_over_the_mean_at_O_eV": 0.14}, "trapped_electrons": {"of_the_highest_filled_level": "In with 4 O has 21% (and gains 0.58 e), In with 5 O has 17% (and gains 0.49 e)", "closest_of_those_metals": "In–In at 2.82 Å, against 3.24 in the perfect film"}}, "search": "14 relaxations at neighbouring places, 13 NEBs and 14 saddles", "ionising": "It can give electrons to the conduction band. In r²SCAN the lowest such way found has its top 0.32 eV over the start. That is only an upper bound, and has no rate, since the band lies well over its true edge at this k-point.", "hops": "None with a converged saddle and its electrons trapped all the way was found within about 3.5 eV, which doesn't show that there is none.", "notes": ["The search went on past any minimum in which its electrons stayed on the same two metals, or in the same lone pair of a Sn, Sb or Ge, and counted that as its own site."]}], "note_on_the_runs": "A run of rough relaxations has up to four, with the time of all and the steps of the longest.", "run_times": ["rough r²SCAN relaxations of a search, in our DFT code, 8 runs (154 atoms): 116 to 1,353 s each on 4 vCPUs (AMD EPYC, Intel Xeon).", "rough r²SCAN bands, with their saddles and descents, in our DFT code, 29 runs (154 atoms): 152 to 4,752 s each on 4 vCPUs (AMD EPYC, Intel Xeon).", "r²SCAN saddle search and single point, in our DFT code, 4 runs (154 atoms): 251 to 1,002 s each on 8 vCPUs (AMD EPYC, Intel Xeon).", "single points in HSE06, DD-PBE0, HISS, with the search for lower states, in our DFT code, 6 runs (154 atoms): 42 to 48 s each on one H100.", "HSE06 saddle search and single point, in our DFT code, 3 runs (154 atoms): 31 to 35 s each on one H100.", "r²SCAN relaxation and single point, in our DFT code, 3 runs (154 atoms): 248 to 475 s each on 8 vCPUs (AMD EPYC, Intel Xeon).", "HSE06 relaxation and single point, in our DFT code, 3 runs (154 atoms): 22 to 23 s each on one H100.", "the whole cell's rough r²SCAN force constants, by finite differences, in our DFT code, 6 runs (154 atoms): 151 to 176 s each on one H100.", "single points in r²SCAN, HSE06, DD-PBE0, HISS, with the search for lower states, in our DFT code, 4 runs (154 atoms): 44 to 60 s each on one H100."]}